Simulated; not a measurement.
{"formula": "Ta3MnAl2C", "space_group": "Fd-3m", "property": "magnetic ground state among collinear orders", "method": {"name": "r²SCAN", "program": "dft", "known_error": "On metals of V to Ni other than oxides and halides in our tests, it told rightly whether a magnet has a net moment or is an antiferromagnet in 82 of 96, made strong magnets' net moments 14% too large on average, and gave moments to 13 of 22 that have no magnetic order. Its competing phases and elements may have used any of our builds. Put on one zero, their energies agreed within 0.13 meV per atom in nine of ten, but about one magnetic run in fifty ended in another state."}, "notes": ["The moments are spins alone, and a site's is that within a sphere whose radius is about 0.4 of its atom's shortest bond.", "The values with spin–orbit coupling rest on a further run, with no atom moved and the spins started along c. All the others leave it out.", "The polarisation is averaged over about 0.1 eV.", "Moments that are too large can reverse the polarisation's sign, as they do in iron.", "In our tests r²SCAN made most magnetic metals' net moments too large, a few by over half. A weak moment can be several times too large, and even a large one may not be real."], "caution": "Some of these results are doubtful; see the notes after them.", "values": {"magnetic_order": "ferromagnetic", "kind_of_order_is_decided_in_this_method": false, "net_moment_μB_per_formula_unit": 2.24, "magnetisation_T": 0.26, "site_moments_μB": {"Ta": -0.07, "Mn": 2.77, "C": -0.04}, "spin_polarisation_at_fermi_level_percent": 33, "with_spin_orbit": {"sizes_of_spin_moments_μB": {"Mn": 2.76}, "net_spin_moment_μB_per_formula_unit": 2.24}, "without_it_on_the_same_k_points": {"sizes_of_spin_moments_μB": {"Mn": 2.76}, "net_spin_moment_μB_per_formula_unit": 2.22}, "list_of_orders": [{"order": "parallel spins", "energy_meV_per_magnetic_atom": 0}, {"order": "spins opposed in 2/3 of the Mn–Mn pairs at 4.12 Å and 2/3 at 7.14 Å", "energy_meV_per_magnetic_atom": 2.9}, {"order": "spins opposed in half of the Mn–Mn pairs at 4.12 Å and half at 7.14 Å", "energy_meV_per_magnetic_atom": 11.5}, {"order": "spins opposed in 2/3 of the Mn–Mn pairs at 4.12 Å and 1/3 at 7.14 Å", "energy_meV_per_magnetic_atom": 22}]}, "structure": {"origin_choice": 2, "cell": {"a": 11.657}, "sites": [["Ta", "48f", 0.4346, 0.125, 0.125], ["Mn", "16c", 0, 0, 0], ["Al", "32e", 0.209, 0.209, 0.209], ["C", "16d", 0.5, 0.5, 0.5]], "relaxed_in": "r²SCAN", "starting_structure": "a guess, made by putting other elements into another crystal's structure, and relaxing or resizing it with learned potentials"}, "ground_state": {"method": "r²SCAN", "program": "dft", "energy_above_hull_meV_per_atom": 0}, "notes_on_the_results": {"notes": ["By their coarse meshes of k-points, the list's energies can be several meV off.", "The magnetic order is undecided, since the lowest states are too close to rank with confidence. One of them has opposed spins and no net moment, and the values are for another.", "This is the lowest state found from seven collinear starts. The list's distances and energies, per Mn, are from rougher runs with fewer k-points, on the structure relaxed from parallel spins. With the two compared states relaxed and with the full k-points, the best other state lies 0.9 meV per Mn higher. The list leaves out further states, from +23 up."]}}